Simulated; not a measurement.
{"series": "Thermal ALD from CoCp(CO)2 and Si3H8", "what_changes": "the film or its face", "about": "These values are gathered from the members' own records, and the series may have further members that aren't given here. A pair of members is compared in the methods that have both. The methods disagree on it if two put it in opposite orders, each by more than any stated margin, and it's otherwise too close to tell if one is within that margin. Signs are counted likewise. A percentage is null where the mean size is within the margin. Agreement between methods doesn't show that they're right.", "quantities": [{"quantity": "the lowest temperature at which the precursor by itself goes on depositing its metal, or a carbide, nitride, oxide or phosphide of it, in K", "methods_and_checks": ["Our own mean-field simulations of thermal ALD on one face of the film, every 25 °C from 50 to 650 °C, with rate constants from plane-wave DFT: rev-vdW-DF2's structures and vibrations, and each functional's single points. Doses are 10 Pa of the precursor for 2 s and 100 Pa of each co-reactant for 10 s. optB88-vdW is close kin to rev-vdW-DF2, and RPBE has no dispersion, which can give a molecule a false barrier to landing. The model has only the film's own surface and buries free carbon only where a quantity says so, so it can miss the decomposition that ends a real window. It assumes that by-products never return, so that an uphill cycle can run, that a dose of Si or B limits itself, and that just one layer of a compound film can react in a cycle, and mixes freely. It also assumes that H and a co-reactant's own species don't crowd the precursor's, though in DFT's layers they do. Many windows rest on that, so a note gives rev-vdW-DF2's value with shared crowding where it differs. Each cycle has its own list of steps, whose choice can change a carbon-bearing precursor's growth hundreds of times, and decide whether there is any. A full layer can jam, since a step's products need their whole size in it, which can give a false lack of growth. Growth can be very sensitive to those sizes: making one residue 7% smaller cut one cycle's a hundredfold, and giving fragments that differ only in H their own sizes, in place of one, moved some onsets by over 200 K, in several functionals alike. Growth counts as the film's where it's near its composition, the precursor doesn't go on depositing with its residues, and no one foreign solid stays favoured, with over one atom a nm² of its foreign elements on the face, through all the doses (in unlimited growth, the precursor's) of the last cycle, or of most of the last ones where they swing. One usually is after some dose, so a real film may be impure. Growth doesn't count as self-limited where a longer dose of the precursor, or of a co-reactant with Al or Zn, was found to raise the deposit steeply, to several layers. All four functionals put every checked deposition from a halide, a carbonyl or RuO4 too far uphill, by about half of its enthalpy's mean size, so a lack of growth, or etching, may be false even where they agree. This model missed our pass mark against published processes (70% of each outcome right, and temperatures within 50 K, better than guessing their median and 75% in order). So did an earlier version, whose cases guided its changes. It ran at its own doses, on flat faces, and is fitted to no case, but wasn't built blind to any. Growth counted, self-limited or not, at any temperature that the paper tried, unless one foreign solid stayed favoured. The figures are rev-vdW-DF2's. Its new cases are too few for a pass. Of 6 processes that grew the metal, it grew it in 3, but all of those are just old cases with one more dose. In 6 that grew an oxide or a nitride, it grew no metal, but nothing else either. For 7 precursors, its temperatures of decomposition were a mean 219 K from the published ones (42% of the absolute temperature; +162 K with its sign), or 120 K (23%; +40 K) if their carbon can become graphite, against 85 K for guessing their median. Many of the published ones are only upper bounds, and one is disputed. On the old cases, which are no test of the changes, it grew the metal in 19 of the 24 that did (RPBE in 4, and rev-vdW-DF2 in 2 if every adsorbate crowds every other), and wrongly in 3 of the 11 that didn't. It was off by 78 K (16%; +58 K) in 18 lowest reported temperatures of growth, against 47 K for guessing, and by 267 K (50%; +255 K) in 8 of decomposition, or 126 K (24%; +37 K) with graphite, against 86 K. Temperatures outside 50 to 650 °C count as those ends, and without graphite 9 of the 15 precursors didn't decompose below 650 °C. Most of the processes that grew the metal burn the ligands of Ru, Rh or Ir, and none confirms the model's growth from a chloride, or of a silicide or an aluminide. The model also missed our pass mark on published processes for Co, Cu, Ni, Pt, W and four nitrides, with no silicide or aluminide among them. They were listed beforehand, but the model was then changed after runs on closely related cycles, and a few weren't calculated. In rev-vdW-DF2 it grew the metal in 13 of 15 that did (7 if every adsorbate crowds every other, and 4 in RPBE), though two of those were only a Cu precursor's own decomposition. The count stayed at 13 until more of nitrogen's steps were added, which made it 14, but that came after these results had been seen, so the gain is no test. It grew the metal in just 2 of 12 more that had been set aside as poorer tests. It grew a conducting nitride in 2 of 10 that did, and only from 450 °C. Of 28 that gave an oxide, another nitride or nothing, it wrongly grew the conductor in 11 (4 with that crowding), and nothing in 14. With O₂ or O₃ as the only co-reactant, all 12 processes of Co, Cu, Ni and W really gave oxides, but it gave the metal in 7. It was off by a mean 122 K (23% of the absolute temperature; +89 K with its sign) in 11 lowest reported temperatures of growth, most of all on the nitrides, against 79 K for guessing their median. In 11 temperatures of decomposition, many only bounds and none on Cu or Ni, it was off by 264 K (51%; +264 K), or 135 K (26%; +84 K) with graphite, against 66 K. Those figures count as 650 °C the 2 that didn't grow below that, and the 7 that didn't decompose (1 with graphite)."], "members": [{"member": "CoSi(100)", "note": "No temperature can be given in r²SCAN+rVV10 and RPBE. With shared crowding, 748 K. Any metal from the precursor by itself grows at this compound face's rates, though it would soon cover the face, so such growth may be false. The precursor's carbon has no sink in the model's main runs, so any that stays shuts the face, and limits the growth by assumption. A lack of deposition by the precursor alone, or a window's upper end, is therefore no sign that it's stable. In the other limit, if its carbon can also become graphite with no barrier, which may be too easy, the precursor alone first goes on depositing at 425 °C in rev-vdW-DF2. Only bare C atoms and chains become graphite, so any other fragments can jam the face, and delay that by over 100 K.", "rev-vdW-DF2": 848.0, "optB88-vdW": 748.0}, {"member": "CoSi₂(110)", "note": "No temperature can be given in rev-vdW-DF2, r²SCAN+rVV10, optB88-vdW and RPBE. As the precursor lands, a ligand already lets go of much of its hold on the metal, so its binding includes that, and its first barriers aren't those of the whole molecule. Whether a search finds such a form is partly chance, and can make similar precursors' binding differ by over 2 eV. The precursor's carbon has no sink in the model's main runs, so any that stays shuts the face, and limits the growth by assumption. A lack of deposition by the precursor alone, or a window's upper end, is therefore no sign that it's stable. In the other limit, if its carbon can also become graphite with no barrier, which may be too easy, the precursor alone first goes on depositing at 450 °C in rev-vdW-DF2. Only bare C atoms and chains become graphite, so any other fragments can jam the face, and delay that by over 100 K."}, {"member": "CoSi₂(111)", "note": "No temperature can be given in RPBE. With shared crowding, 723 K. Any metal from the precursor by itself grows at this compound face's rates, though it would soon cover the face, so such growth may be false. The precursor's carbon has no sink in the model's main runs, so any that stays shuts the face, and limits the growth by assumption. A lack of deposition by the precursor alone, or a window's upper end, is therefore no sign that it's stable. In the other limit, if its carbon can also become graphite with no barrier, which may be too easy, the precursor alone first goes on depositing at 375 °C in rev-vdW-DF2. Only bare C atoms and chains become graphite, so any other fragments can jam the face, and delay that by over 100 K.", "rev-vdW-DF2": 823.0, "r²SCAN+rVV10": 798.0, "optB88-vdW": 848.0}], "agreement": {"margin": 25.0, "all methods": {"on_each_member's_sign": {"agree": 2, "disagree": 0}, "on_each_pair's_order": {"agree": 0, "disagree": 0, "too_close_to_tell": 1}}, "optB88-vdW against rev-vdW-DF2": {"on_each_member's_sign": {"agree": 2, "disagree": 0}, "on_each_pair's_order": {"agree": 0, "disagree": 0, "too_close_to_tell": 1}, "mean_difference": -37.5, "mean_absolute_difference_as_percent_of_the_mean_size": 7.5, "mean_absolute_difference_in_changes_between_members_as_percent_of_their_mean_size": null}}}, {"quantity": "the lowest temperature at which one dose of the precursor by itself leaves a C atom a nm² in broken ligands, in K", "methods_and_checks": ["Our own mean-field simulations of thermal ALD on one face of the film, every 25 °C from 50 to 650 °C, with rate constants from plane-wave DFT: rev-vdW-DF2's structures and vibrations, and each functional's single points. Doses are 10 Pa of the precursor for 2 s and 100 Pa of each co-reactant for 10 s. optB88-vdW is close kin to rev-vdW-DF2, and RPBE has no dispersion, which can give a molecule a false barrier to landing. The model has only the film's own surface and buries free carbon only where a quantity says so, so it can miss the decomposition that ends a real window. It assumes that by-products never return, so that an uphill cycle can run, that a dose of Si or B limits itself, and that just one layer of a compound film can react in a cycle, and mixes freely. It also assumes that H and a co-reactant's own species don't crowd the precursor's, though in DFT's layers they do. Many windows rest on that, so a note gives rev-vdW-DF2's value with shared crowding where it differs. Each cycle has its own list of steps, whose choice can change a carbon-bearing precursor's growth hundreds of times, and decide whether there is any. A full layer can jam, since a step's products need their whole size in it, which can give a false lack of growth. Growth can be very sensitive to those sizes: making one residue 7% smaller cut one cycle's a hundredfold, and giving fragments that differ only in H their own sizes, in place of one, moved some onsets by over 200 K, in several functionals alike. Growth counts as the film's where it's near its composition, the precursor doesn't go on depositing with its residues, and no one foreign solid stays favoured, with over one atom a nm² of its foreign elements on the face, through all the doses (in unlimited growth, the precursor's) of the last cycle, or of most of the last ones where they swing. One usually is after some dose, so a real film may be impure. Growth doesn't count as self-limited where a longer dose of the precursor, or of a co-reactant with Al or Zn, was found to raise the deposit steeply, to several layers. All four functionals put every checked deposition from a halide, a carbonyl or RuO4 too far uphill, by about half of its enthalpy's mean size, so a lack of growth, or etching, may be false even where they agree. This model missed our pass mark against published processes (70% of each outcome right, and temperatures within 50 K, better than guessing their median and 75% in order). So did an earlier version, whose cases guided its changes. It ran at its own doses, on flat faces, and is fitted to no case, but wasn't built blind to any. Growth counted, self-limited or not, at any temperature that the paper tried, unless one foreign solid stayed favoured. The figures are rev-vdW-DF2's. Its new cases are too few for a pass. Of 6 processes that grew the metal, it grew it in 3, but all of those are just old cases with one more dose. In 6 that grew an oxide or a nitride, it grew no metal, but nothing else either. For 7 precursors, its temperatures of decomposition were a mean 219 K from the published ones (42% of the absolute temperature; +162 K with its sign), or 120 K (23%; +40 K) if their carbon can become graphite, against 85 K for guessing their median. Many of the published ones are only upper bounds, and one is disputed. On the old cases, which are no test of the changes, it grew the metal in 19 of the 24 that did (RPBE in 4, and rev-vdW-DF2 in 2 if every adsorbate crowds every other), and wrongly in 3 of the 11 that didn't. It was off by 78 K (16%; +58 K) in 18 lowest reported temperatures of growth, against 47 K for guessing, and by 267 K (50%; +255 K) in 8 of decomposition, or 126 K (24%; +37 K) with graphite, against 86 K. Temperatures outside 50 to 650 °C count as those ends, and without graphite 9 of the 15 precursors didn't decompose below 650 °C. Most of the processes that grew the metal burn the ligands of Ru, Rh or Ir, and none confirms the model's growth from a chloride, or of a silicide or an aluminide. The model also missed our pass mark on published processes for Co, Cu, Ni, Pt, W and four nitrides, with no silicide or aluminide among them. They were listed beforehand, but the model was then changed after runs on closely related cycles, and a few weren't calculated. In rev-vdW-DF2 it grew the metal in 13 of 15 that did (7 if every adsorbate crowds every other, and 4 in RPBE), though two of those were only a Cu precursor's own decomposition. The count stayed at 13 until more of nitrogen's steps were added, which made it 14, but that came after these results had been seen, so the gain is no test. It grew the metal in just 2 of 12 more that had been set aside as poorer tests. It grew a conducting nitride in 2 of 10 that did, and only from 450 °C. Of 28 that gave an oxide, another nitride or nothing, it wrongly grew the conductor in 11 (4 with that crowding), and nothing in 14. With O₂ or O₃ as the only co-reactant, all 12 processes of Co, Cu, Ni and W really gave oxides, but it gave the metal in 7. It was off by a mean 122 K (23% of the absolute temperature; +89 K with its sign) in 11 lowest reported temperatures of growth, most of all on the nitrides, against 79 K for guessing their median. In 11 temperatures of decomposition, many only bounds and none on Cu or Ni, it was off by 264 K (51%; +264 K), or 135 K (26%; +84 K) with graphite, against 66 K. Those figures count as 650 °C the 2 that didn't grow below that, and the 7 that didn't decompose (1 with graphite)."], "members": [{"member": "CoSi(100)", "note": "Perhaps lower in rev-vdW-DF2, r²SCAN+rVV10, optB88-vdW and RPBE. Any metal from the precursor by itself grows at this compound face's rates, though it would soon cover the face, so such growth may be false. The precursor's carbon has no sink in the model's main runs, so any that stays shuts the face, and limits the growth by assumption. A lack of deposition by the precursor alone, or a window's upper end, is therefore no sign that it's stable. In the other limit, if its carbon can also become graphite with no barrier, which may be too easy, the precursor alone first goes on depositing at 425 °C in rev-vdW-DF2. Only bare C atoms and chains become graphite, so any other fragments can jam the face, and delay that by over 100 K.", "rev-vdW-DF2": 323.0, "r²SCAN+rVV10": 323.0, "optB88-vdW": 323.0, "RPBE": 323.0}, {"member": "CoSi₂(110)", "note": "Perhaps lower in rev-vdW-DF2, r²SCAN+rVV10, optB88-vdW and RPBE. As the precursor lands, a ligand already lets go of much of its hold on the metal, so its binding includes that, and its first barriers aren't those of the whole molecule. Whether a search finds such a form is partly chance, and can make similar precursors' binding differ by over 2 eV. The precursor's carbon has no sink in the model's main runs, so any that stays shuts the face, and limits the growth by assumption. A lack of deposition by the precursor alone, or a window's upper end, is therefore no sign that it's stable. In the other limit, if its carbon can also become graphite with no barrier, which may be too easy, the precursor alone first goes on depositing at 450 °C in rev-vdW-DF2. Only bare C atoms and chains become graphite, so any other fragments can jam the face, and delay that by over 100 K.", "rev-vdW-DF2": 323.0, "r²SCAN+rVV10": 323.0, "optB88-vdW": 323.0, "RPBE": 323.0}, {"member": "CoSi₂(111)", "note": "None up to 923 K in RPBE. Perhaps lower in rev-vdW-DF2, r²SCAN+rVV10 and optB88-vdW. Any metal from the precursor by itself grows at this compound face's rates, though it would soon cover the face, so such growth may be false. The precursor's carbon has no sink in the model's main runs, so any that stays shuts the face, and limits the growth by assumption. A lack of deposition by the precursor alone, or a window's upper end, is therefore no sign that it's stable. In the other limit, if its carbon can also become graphite with no barrier, which may be too easy, the precursor alone first goes on depositing at 375 °C in rev-vdW-DF2. Only bare C atoms and chains become graphite, so any other fragments can jam the face, and delay that by over 100 K.", "rev-vdW-DF2": 323.0, "r²SCAN+rVV10": 323.0, "optB88-vdW": 323.0}], "agreement": {"margin": 25.0, "all methods but RPBE": {"on_each_member's_sign": {"agree": 3, "disagree": 0}, "on_each_pair's_order": {"agree": 0, "disagree": 0, "too_close_to_tell": 3}}, "all methods": {"on_each_member's_sign": {"agree": 3, "disagree": 0}, "on_each_pair's_order": {"agree": 0, "disagree": 0, "too_close_to_tell": 3}}, "r²SCAN+rVV10 against rev-vdW-DF2": {"on_each_member's_sign": {"agree": 3, "disagree": 0}, "on_each_pair's_order": {"agree": 0, "disagree": 0, "too_close_to_tell": 3}, "mean_difference": 0.0, "mean_absolute_difference_as_percent_of_the_mean_size": 0.0, "mean_absolute_difference_in_changes_between_members_as_percent_of_their_mean_size": null}, "optB88-vdW against rev-vdW-DF2": {"on_each_member's_sign": {"agree": 3, "disagree": 0}, "on_each_pair's_order": {"agree": 0, "disagree": 0, "too_close_to_tell": 3}, "mean_difference": 0.0, "mean_absolute_difference_as_percent_of_the_mean_size": 0.0, "mean_absolute_difference_in_changes_between_members_as_percent_of_their_mean_size": null}, "RPBE against rev-vdW-DF2": {"on_each_member's_sign": {"agree": 2, "disagree": 0}, "on_each_pair's_order": {"agree": 0, "disagree": 0, "too_close_to_tell": 1}, "mean_difference": 0.0, "mean_absolute_difference_as_percent_of_the_mean_size": 0.0, "mean_absolute_difference_in_changes_between_members_as_percent_of_their_mean_size": null}}}, {"quantity": "the lowest temperature at which the precursor by itself goes on depositing if its carbon can also become graphite with no barrier, in K", "methods_and_checks": ["Our own mean-field simulations of thermal ALD on one face of the film, every 25 °C from 50 to 650 °C, with rate constants from plane-wave DFT: rev-vdW-DF2's structures and vibrations, and each functional's single points. Doses are 10 Pa of the precursor for 2 s and 100 Pa of each co-reactant for 10 s. optB88-vdW is close kin to rev-vdW-DF2, and RPBE has no dispersion, which can give a molecule a false barrier to landing. The model has only the film's own surface and buries free carbon only where a quantity says so, so it can miss the decomposition that ends a real window. It assumes that by-products never return, so that an uphill cycle can run, that a dose of Si or B limits itself, and that just one layer of a compound film can react in a cycle, and mixes freely. It also assumes that H and a co-reactant's own species don't crowd the precursor's, though in DFT's layers they do. Many windows rest on that, so a note gives rev-vdW-DF2's value with shared crowding where it differs. Each cycle has its own list of steps, whose choice can change a carbon-bearing precursor's growth hundreds of times, and decide whether there is any. A full layer can jam, since a step's products need their whole size in it, which can give a false lack of growth. Growth can be very sensitive to those sizes: making one residue 7% smaller cut one cycle's a hundredfold, and giving fragments that differ only in H their own sizes, in place of one, moved some onsets by over 200 K, in several functionals alike. Growth counts as the film's where it's near its composition, the precursor doesn't go on depositing with its residues, and no one foreign solid stays favoured, with over one atom a nm² of its foreign elements on the face, through all the doses (in unlimited growth, the precursor's) of the last cycle, or of most of the last ones where they swing. One usually is after some dose, so a real film may be impure. Growth doesn't count as self-limited where a longer dose of the precursor, or of a co-reactant with Al or Zn, was found to raise the deposit steeply, to several layers. All four functionals put every checked deposition from a halide, a carbonyl or RuO4 too far uphill, by about half of its enthalpy's mean size, so a lack of growth, or etching, may be false even where they agree. This model missed our pass mark against published processes (70% of each outcome right, and temperatures within 50 K, better than guessing their median and 75% in order). So did an earlier version, whose cases guided its changes. It ran at its own doses, on flat faces, and is fitted to no case, but wasn't built blind to any. Growth counted, self-limited or not, at any temperature that the paper tried, unless one foreign solid stayed favoured. The figures are rev-vdW-DF2's. Its new cases are too few for a pass. Of 6 processes that grew the metal, it grew it in 3, but all of those are just old cases with one more dose. In 6 that grew an oxide or a nitride, it grew no metal, but nothing else either. For 7 precursors, its temperatures of decomposition were a mean 219 K from the published ones (42% of the absolute temperature; +162 K with its sign), or 120 K (23%; +40 K) if their carbon can become graphite, against 85 K for guessing their median. Many of the published ones are only upper bounds, and one is disputed. On the old cases, which are no test of the changes, it grew the metal in 19 of the 24 that did (RPBE in 4, and rev-vdW-DF2 in 2 if every adsorbate crowds every other), and wrongly in 3 of the 11 that didn't. It was off by 78 K (16%; +58 K) in 18 lowest reported temperatures of growth, against 47 K for guessing, and by 267 K (50%; +255 K) in 8 of decomposition, or 126 K (24%; +37 K) with graphite, against 86 K. Temperatures outside 50 to 650 °C count as those ends, and without graphite 9 of the 15 precursors didn't decompose below 650 °C. Most of the processes that grew the metal burn the ligands of Ru, Rh or Ir, and none confirms the model's growth from a chloride, or of a silicide or an aluminide. The model also missed our pass mark on published processes for Co, Cu, Ni, Pt, W and four nitrides, with no silicide or aluminide among them. They were listed beforehand, but the model was then changed after runs on closely related cycles, and a few weren't calculated. In rev-vdW-DF2 it grew the metal in 13 of 15 that did (7 if every adsorbate crowds every other, and 4 in RPBE), though two of those were only a Cu precursor's own decomposition. The count stayed at 13 until more of nitrogen's steps were added, which made it 14, but that came after these results had been seen, so the gain is no test. It grew the metal in just 2 of 12 more that had been set aside as poorer tests. It grew a conducting nitride in 2 of 10 that did, and only from 450 °C. Of 28 that gave an oxide, another nitride or nothing, it wrongly grew the conductor in 11 (4 with that crowding), and nothing in 14. With O₂ or O₃ as the only co-reactant, all 12 processes of Co, Cu, Ni and W really gave oxides, but it gave the metal in 7. It was off by a mean 122 K (23% of the absolute temperature; +89 K with its sign) in 11 lowest reported temperatures of growth, most of all on the nitrides, against 79 K for guessing their median. In 11 temperatures of decomposition, many only bounds and none on Cu or Ni, it was off by 264 K (51%; +264 K), or 135 K (26%; +84 K) with graphite, against 66 K. Those figures count as 650 °C the 2 that didn't grow below that, and the 7 that didn't decompose (1 with graphite)."], "members": [{"member": "CoSi(100)", "note": "Any metal from the precursor by itself grows at this compound face's rates, though it would soon cover the face, so such growth may be false. The precursor's carbon has no sink in the model's main runs, so any that stays shuts the face, and limits the growth by assumption. A lack of deposition by the precursor alone, or a window's upper end, is therefore no sign that it's stable. In the other limit, if its carbon can also become graphite with no barrier, which may be too easy, the precursor alone first goes on depositing at 425 °C in rev-vdW-DF2. Only bare C atoms and chains become graphite, so any other fragments can jam the face, and delay that by over 100 K.", "rev-vdW-DF2": 698.0, "r²SCAN+rVV10": 723.0, "optB88-vdW": 673.0, "RPBE": 598.0}, {"member": "CoSi₂(110)", "note": "With shared crowding, 748 K. As the precursor lands, a ligand already lets go of much of its hold on the metal, so its binding includes that, and its first barriers aren't those of the whole molecule. Whether a search finds such a form is partly chance, and can make similar precursors' binding differ by over 2 eV. The precursor's carbon has no sink in the model's main runs, so any that stays shuts the face, and limits the growth by assumption. A lack of deposition by the precursor alone, or a window's upper end, is therefore no sign that it's stable. In the other limit, if its carbon can also become graphite with no barrier, which may be too easy, the precursor alone first goes on depositing at 450 °C in rev-vdW-DF2. Only bare C atoms and chains become graphite, so any other fragments can jam the face, and delay that by over 100 K.", "rev-vdW-DF2": 723.0, "r²SCAN+rVV10": 748.0, "optB88-vdW": 748.0, "RPBE": 898.0}, {"member": "CoSi₂(111)", "note": "No temperature can be given in RPBE. With shared crowding, 673 K. Any metal from the precursor by itself grows at this compound face's rates, though it would soon cover the face, so such growth may be false. The precursor's carbon has no sink in the model's main runs, so any that stays shuts the face, and limits the growth by assumption. A lack of deposition by the precursor alone, or a window's upper end, is therefore no sign that it's stable. In the other limit, if its carbon can also become graphite with no barrier, which may be too easy, the precursor alone first goes on depositing at 375 °C in rev-vdW-DF2. Only bare C atoms and chains become graphite, so any other fragments can jam the face, and delay that by over 100 K.", "rev-vdW-DF2": 648.0, "r²SCAN+rVV10": 623.0, "optB88-vdW": 623.0}], "agreement": {"margin": 25.0, "all methods but RPBE": {"on_each_member's_sign": {"agree": 3, "disagree": 0}, "on_each_pair's_order": {"agree": 2, "disagree": 0, "too_close_to_tell": 1}}, "all methods": {"on_each_member's_sign": {"agree": 3, "disagree": 0}, "on_each_pair's_order": {"agree": 2, "disagree": 0, "too_close_to_tell": 1}}, "r²SCAN+rVV10 against rev-vdW-DF2": {"on_each_member's_sign": {"agree": 3, "disagree": 0}, "on_each_pair's_order": {"agree": 2, "disagree": 0, "too_close_to_tell": 1}, "mean_difference": 8.33, "mean_absolute_difference_as_percent_of_the_mean_size": 3.6, "mean_absolute_difference_in_changes_between_members_as_percent_of_their_mean_size": 66.7}, "optB88-vdW against rev-vdW-DF2": {"on_each_member's_sign": {"agree": 3, "disagree": 0}, "on_each_pair's_order": {"agree": 2, "disagree": 0, "too_close_to_tell": 1}, "mean_difference": -8.33, "mean_absolute_difference_as_percent_of_the_mean_size": 3.6, "mean_absolute_difference_in_changes_between_members_as_percent_of_their_mean_size": 66.7}, "RPBE against rev-vdW-DF2": {"on_each_member's_sign": {"agree": 2, "disagree": 0}, "on_each_pair's_order": {"agree": 0, "disagree": 0, "too_close_to_tell": 1}, "mean_difference": 37.5, "mean_absolute_difference_as_percent_of_the_mean_size": 19.4, "mean_absolute_difference_in_changes_between_members_as_percent_of_their_mean_size": null}}}, {"quantity": "the width of the film's window of self-limited growth up to 400 °C, in K (25 for each temperature in it)", "methods_and_checks": ["Our own mean-field simulations of thermal ALD on one face of the film, every 25 °C from 50 to 650 °C, with rate constants from plane-wave DFT: rev-vdW-DF2's structures and vibrations, and each functional's single points. Doses are 10 Pa of the precursor for 2 s and 100 Pa of each co-reactant for 10 s. optB88-vdW is close kin to rev-vdW-DF2, and RPBE has no dispersion, which can give a molecule a false barrier to landing. The model has only the film's own surface and buries free carbon only where a quantity says so, so it can miss the decomposition that ends a real window. It assumes that by-products never return, so that an uphill cycle can run, that a dose of Si or B limits itself, and that just one layer of a compound film can react in a cycle, and mixes freely. It also assumes that H and a co-reactant's own species don't crowd the precursor's, though in DFT's layers they do. Many windows rest on that, so a note gives rev-vdW-DF2's value with shared crowding where it differs. Each cycle has its own list of steps, whose choice can change a carbon-bearing precursor's growth hundreds of times, and decide whether there is any. A full layer can jam, since a step's products need their whole size in it, which can give a false lack of growth. Growth can be very sensitive to those sizes: making one residue 7% smaller cut one cycle's a hundredfold, and giving fragments that differ only in H their own sizes, in place of one, moved some onsets by over 200 K, in several functionals alike. Growth counts as the film's where it's near its composition, the precursor doesn't go on depositing with its residues, and no one foreign solid stays favoured, with over one atom a nm² of its foreign elements on the face, through all the doses (in unlimited growth, the precursor's) of the last cycle, or of most of the last ones where they swing. One usually is after some dose, so a real film may be impure. Growth doesn't count as self-limited where a longer dose of the precursor, or of a co-reactant with Al or Zn, was found to raise the deposit steeply, to several layers. All four functionals put every checked deposition from a halide, a carbonyl or RuO4 too far uphill, by about half of its enthalpy's mean size, so a lack of growth, or etching, may be false even where they agree. This model missed our pass mark against published processes (70% of each outcome right, and temperatures within 50 K, better than guessing their median and 75% in order). So did an earlier version, whose cases guided its changes. It ran at its own doses, on flat faces, and is fitted to no case, but wasn't built blind to any. Growth counted, self-limited or not, at any temperature that the paper tried, unless one foreign solid stayed favoured. The figures are rev-vdW-DF2's. Its new cases are too few for a pass. Of 6 processes that grew the metal, it grew it in 3, but all of those are just old cases with one more dose. In 6 that grew an oxide or a nitride, it grew no metal, but nothing else either. For 7 precursors, its temperatures of decomposition were a mean 219 K from the published ones (42% of the absolute temperature; +162 K with its sign), or 120 K (23%; +40 K) if their carbon can become graphite, against 85 K for guessing their median. Many of the published ones are only upper bounds, and one is disputed. On the old cases, which are no test of the changes, it grew the metal in 19 of the 24 that did (RPBE in 4, and rev-vdW-DF2 in 2 if every adsorbate crowds every other), and wrongly in 3 of the 11 that didn't. It was off by 78 K (16%; +58 K) in 18 lowest reported temperatures of growth, against 47 K for guessing, and by 267 K (50%; +255 K) in 8 of decomposition, or 126 K (24%; +37 K) with graphite, against 86 K. Temperatures outside 50 to 650 °C count as those ends, and without graphite 9 of the 15 precursors didn't decompose below 650 °C. Most of the processes that grew the metal burn the ligands of Ru, Rh or Ir, and none confirms the model's growth from a chloride, or of a silicide or an aluminide. The model also missed our pass mark on published processes for Co, Cu, Ni, Pt, W and four nitrides, with no silicide or aluminide among them. They were listed beforehand, but the model was then changed after runs on closely related cycles, and a few weren't calculated. In rev-vdW-DF2 it grew the metal in 13 of 15 that did (7 if every adsorbate crowds every other, and 4 in RPBE), though two of those were only a Cu precursor's own decomposition. The count stayed at 13 until more of nitrogen's steps were added, which made it 14, but that came after these results had been seen, so the gain is no test. It grew the metal in just 2 of 12 more that had been set aside as poorer tests. It grew a conducting nitride in 2 of 10 that did, and only from 450 °C. Of 28 that gave an oxide, another nitride or nothing, it wrongly grew the conductor in 11 (4 with that crowding), and nothing in 14. With O₂ or O₃ as the only co-reactant, all 12 processes of Co, Cu, Ni and W really gave oxides, but it gave the metal in 7. It was off by a mean 122 K (23% of the absolute temperature; +89 K with its sign) in 11 lowest reported temperatures of growth, most of all on the nitrides, against 79 K for guessing their median. In 11 temperatures of decomposition, many only bounds and none on Cu or Ni, it was off by 264 K (51%; +264 K), or 135 K (26%; +84 K) with graphite, against 66 K. Those figures count as 650 °C the 2 that didn't grow below that, and the 7 that didn't decompose (1 with graphite)."], "members": [{"member": "CoSi(100)", "note": "Any metal from the precursor by itself grows at this compound face's rates, though it would soon cover the face, so such growth may be false. The precursor's carbon has no sink in the model's main runs, so any that stays shuts the face, and limits the growth by assumption. A lack of deposition by the precursor alone, or a window's upper end, is therefore no sign that it's stable. In the other limit, if its carbon can also become graphite with no barrier, which may be too easy, the precursor alone first goes on depositing at 425 °C in rev-vdW-DF2. Only bare C atoms and chains become graphite, so any other fragments can jam the face, and delay that by over 100 K.", "rev-vdW-DF2": 0.0, "r²SCAN+rVV10": 0.0, "optB88-vdW": 0.0, "RPBE": 0.0}, {"member": "CoSi₂(110)", "note": "As the precursor lands, a ligand already lets go of much of its hold on the metal, so its binding includes that, and its first barriers aren't those of the whole molecule. Whether a search finds such a form is partly chance, and can make similar precursors' binding differ by over 2 eV. The precursor's carbon has no sink in the model's main runs, so any that stays shuts the face, and limits the growth by assumption. A lack of deposition by the precursor alone, or a window's upper end, is therefore no sign that it's stable. In the other limit, if its carbon can also become graphite with no barrier, which may be too easy, the precursor alone first goes on depositing at 450 °C in rev-vdW-DF2. Only bare C atoms and chains become graphite, so any other fragments can jam the face, and delay that by over 100 K.", "rev-vdW-DF2": 0.0, "r²SCAN+rVV10": 0.0, "optB88-vdW": 0.0, "RPBE": 0.0}, {"member": "CoSi₂(111)", "note": "Any metal from the precursor by itself grows at this compound face's rates, though it would soon cover the face, so such growth may be false. The precursor's carbon has no sink in the model's main runs, so any that stays shuts the face, and limits the growth by assumption. A lack of deposition by the precursor alone, or a window's upper end, is therefore no sign that it's stable. In the other limit, if its carbon can also become graphite with no barrier, which may be too easy, the precursor alone first goes on depositing at 375 °C in rev-vdW-DF2. Only bare C atoms and chains become graphite, so any other fragments can jam the face, and delay that by over 100 K.", "rev-vdW-DF2": 0.0, "r²SCAN+rVV10": 0.0, "optB88-vdW": 0.0, "RPBE": 0.0}], "agreement": {"margin": 25.0, "all methods but RPBE": {"on_each_member's_sign": {"agree": 0, "disagree": 0, "too_close_to_tell": 3}, "on_each_pair's_order": {"agree": 0, "disagree": 0, "too_close_to_tell": 3}}, "all methods": {"on_each_member's_sign": {"agree": 0, "disagree": 0, "too_close_to_tell": 3}, "on_each_pair's_order": {"agree": 0, "disagree": 0, "too_close_to_tell": 3}}, "r²SCAN+rVV10 against rev-vdW-DF2": {"on_each_member's_sign": {"agree": 0, "disagree": 0, "too_close_to_tell": 3}, "on_each_pair's_order": {"agree": 0, "disagree": 0, "too_close_to_tell": 3}, "mean_difference": 0.0, "mean_absolute_difference_as_percent_of_the_mean_size": null, "mean_absolute_difference_in_changes_between_members_as_percent_of_their_mean_size": null}, "optB88-vdW against rev-vdW-DF2": {"on_each_member's_sign": {"agree": 0, "disagree": 0, "too_close_to_tell": 3}, "on_each_pair's_order": {"agree": 0, "disagree": 0, "too_close_to_tell": 3}, "mean_difference": 0.0, "mean_absolute_difference_as_percent_of_the_mean_size": null, "mean_absolute_difference_in_changes_between_members_as_percent_of_their_mean_size": null}, "RPBE against rev-vdW-DF2": {"on_each_member's_sign": {"agree": 0, "disagree": 0, "too_close_to_tell": 3}, "on_each_pair's_order": {"agree": 0, "disagree": 0, "too_close_to_tell": 3}, "mean_difference": 0.0, "mean_absolute_difference_as_percent_of_the_mean_size": null, "mean_absolute_difference_in_changes_between_members_as_percent_of_their_mean_size": null}}}]}